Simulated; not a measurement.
{"series": "Adsorption of SiMe3Cl on β-Ga₂O₃(010)", "what_changes": "how the surface is ended", "about": "These values are gathered from the members' own records, and the series may have further members that aren't given here. A pair of members is compared in the methods that have both. The methods disagree on it if two put it in opposite orders, each by more than any stated margin, and it's otherwise too close to tell if one is within that margin. Signs are counted likewise. A percentage is null where the mean size is within the margin. Agreement between methods doesn't show that they're right.", "quantities": [{"quantity": "adsorption energy, in eV", "methods_and_checks": ["Plane-wave PAW DFT, with one adsorbate in a periodic slab's cell. A learned potential proposed the poses, r²SCAN+rVV10 relaxed the best, and the other functionals took its lowest structure, which they relaxed again on metals and left as it was elsewhere, so another form may be lower in them. Each value is for the lowest structure found in which the adsorbate stays whole, counted from the clean slab and the free adsorbate, and is negative for binding. A member that reacted in every start, or in effect in its lowest structure, is missing. Reactions weren't searched for and no barrier was calculated, so a member with no remark on a lower product may be only metastable too. Members can also differ in their cell, as each one's coverage shows, and unlike surfaces in their slab's thickness and in how fully they're ended."], "members": [{"member": "bare β-Ga₂O₃(010)", "note": "0.7 per nm²; Cl bonded to the surface's Ga at 2.44 Å; counted from a metastable form of the clean slab; the search also met a lower product of a reaction, at -2.89 eV in r²SCAN+rVV10; its class is unchecked against measurements", "r²SCAN+rVV10": -1.16, "rev-vdW-DF2": -0.93, "RPBE-D3": -0.82, "HSE06-D3": -1.19, "ωB97M-V": -1.16}, {"member": "fluorinated β-Ga₂O₃(010), with 2.9 terminal F and 8.7 bridging F per nm²", "note": "0.7 per nm²; Cl bonded to the surface's Ga at 2.44 Å; counted from a metastable form of the clean slab; the search also met a lower product of a reaction, at -1.94 eV in r²SCAN+rVV10; its class is unchecked against measurements", "r²SCAN+rVV10": -1.06, "rev-vdW-DF2": -0.84, "RPBE-D3": -0.68, "HSE06-D3": -1.0, "ωB97M-V": -1.03}, {"member": "hydroxylated β-Ga₂O₃(010), with 5.8 terminal OH and 5.8 bridging OH per nm²", "note": "0.7 per nm²; no bond to the surface; counted from a metastable form of the clean slab; the search also met a lower product of a reaction, at -1.75 eV in r²SCAN+rVV10; its class is unchecked against measurements", "r²SCAN+rVV10": -0.69, "rev-vdW-DF2": -0.56, "RPBE-D3": -0.59, "HSE06-D3": -0.71, "ωB97M-V": -0.71}], "agreement": {"margin": 0.05, "all methods": {"on_each_member's_sign": {"agree": 3, "disagree": 0}, "on_each_pair's_order": {"agree": 3, "disagree": 0}}, "rev-vdW-DF2 against r²SCAN+rVV10": {"on_each_member's_sign": {"agree": 3, "disagree": 0}, "on_each_pair's_order": {"agree": 3, "disagree": 0}, "mean_difference": 0.193, "mean_absolute_difference_as_percent_of_the_mean_size": 19.9, "mean_absolute_difference_in_changes_between_members_as_percent_of_their_mean_size": 21.3}, "RPBE-D3 against r²SCAN+rVV10": {"on_each_member's_sign": {"agree": 3, "disagree": 0}, "on_each_pair's_order": {"agree": 3, "disagree": 0}, "mean_difference": 0.273, "mean_absolute_difference_as_percent_of_the_mean_size": 28.2, "mean_absolute_difference_in_changes_between_members_as_percent_of_their_mean_size": 59.6}, "HSE06-D3 against r²SCAN+rVV10": {"on_each_member's_sign": {"agree": 3, "disagree": 0}, "on_each_pair's_order": {"agree": 3, "disagree": 0}, "mean_difference": 0.00333, "mean_absolute_difference_as_percent_of_the_mean_size": 3.8, "mean_absolute_difference_in_changes_between_members_as_percent_of_their_mean_size": 19.1}, "ωB97M-V against r²SCAN+rVV10": {"on_each_member's_sign": {"agree": 3, "disagree": 0}, "on_each_pair's_order": {"agree": 3, "disagree": 0}, "mean_difference": 0.00333, "mean_absolute_difference_as_percent_of_the_mean_size": 1.7, "mean_absolute_difference_in_changes_between_members_as_percent_of_their_mean_size": 10.6}}}]}